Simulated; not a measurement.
{"subject": "Segregation of Bi to the Σ3 (112)[1-10] symmetric tilt boundary of Cu (fcc)", "series": ["Guests at the Σ3 (112)[1-10] symmetric tilt boundary of Cu (fcc), in which the guest changes", "Bi at the grain boundaries of Cu (fcc), in which the boundary changes", "Bi at the Σ3 (112)[1-10] symmetric tilt boundary of fcc metals, in which the host changes"], "method": "Plane-wave PAW r²SCAN, at a cutoff of 450 eV, with no spin–orbit coupling, zero-point energy or entropy. The periodic cell has 232 sites and one guest for every 0.63 nm² of the boundary, 8.0 Å from its images. Its size is fixed, and its second boundary, whose atoms are held, is 21.3 Å away. The learned potential PET-MAD proposed forms at the boundary from 25 starts. r²SCAN relaxed 7 of those forms, mostly the likeliest to be lowest. The perfect crystal, in a cell of 108 sites, was searched likewise. The starts had the guest both on sites and in holes, and an atom that it replaces goes to the perfect crystal. A guest beside a vacancy wasn't tried, and a large one may lie lower there. Relaxations ran to 0.015 eV/Å, looser than the program's default, on 6 k-points with a Gaussian smearing of 0.25 eV. Each energy is a single point on 21 k-points, at a smearing of 0.15 eV, with a search for lower electronic states, extrapolated to no smearing. In those the program solves a few k-points and interpolates to the rest, which isn't its default, and the search's trials take a coarser mesh. The other cells' meshes are about as dense. The other methods are such single points on r²SCAN's lowest structures, scaled to their own volume of Cu: PBEsol (360 eV, lengths × 0.9964) and RPBE (360 eV, lengths × 1.0269). Neighbours are an element's atoms up to 1.25 times as far as its nearest. A segregation energy is a form's energy less that of the guest's lowest form in the perfect crystal, so a negative one means that the boundary binds it. Whether the guest would dissolve or precipitate isn't tested.", "known_errors": "In our tests on 14 cases in metals, twice the area moved the lowest segregation energy by 0.04 eV on average (6% of the mean size, and at most 0.20 eV), and the change in the work of separation by 0.05 eV on average (5% of the mean size, and at most 0.39 eV). Harder searches on other potentials found a form over 0.05 eV lower, in the bulk or at the boundary, in none of 40 random cases, and on the faces in 1 of 40.", "lab_check": "This sort missed its lab check, of segregation energies in metals. Differences between guests' enthalpies in one metal were off by 0.43 eV, or 139% of their measured size. The median of three of our higher-energy boundaries stood for a polycrystal. Ours is the lowest site's energy at 0 K, while a measurement is made hot, and averages over many sites.", "clean_boundary": {"method": "r²SCAN", "crystal": "fcc", "sigma": 3, "disorientation_deg": 60.0, "energy_J_m2": 0.657, "excess_volume_A": 0.1, "work_of_separation_J_m2": 2.94, "roomiest_hole_radius_A": 1.91, "roomiest_hole_radius_in_the_bulk_A": 1.79, "repeat_in_coincidence_cells": 1, "found_by": "A search of 1,000 trials on interatomic potentials, ranked by the learned PET-MAD, varied the grains' slide, the boundary's number of atoms and its repeat, at the crystal's composition. r²SCAN relaxed the lowest candidates, and this is the lowest of those that ended soundly, or the simplest that ties with it."}, "in_the_perfect_crystal": [{"form": "in place of Cu", "r²SCAN": {"site_without_the_guest": {"neighbours": "12 Cu at a mean 2.53 Å", "Voronoi_volume_A3": 11.4}, "guest_to_neighbours_A": {"Cu": [2.67, 2.67, 2.67, 2.67, 2.67, 2.67, 2.67, 2.67, 2.67, 2.67, 2.67, 2.67]}, "guest_Voronoi_volume_A3": 13.4, "largest_move_of_the_host_A": 0.14, "guest_Bader_charge_e": 0.14}}], "at_the_boundary": [{"form": "in place of Cu, 0.9 Å from the plane", "such_places_per_nm2": 6.39, "r²SCAN": {"site_without_the_guest": {"neighbours": "12 Cu at a mean 2.58 Å", "Voronoi_volume_A3": 12.0}, "guest_to_neighbours_A": {"Cu": [2.61, 2.66, 2.66, 2.67, 2.67, 2.69, 2.7, 2.7, 2.99, 2.99, 2.99, 3.0, 3.08]}, "guest_Voronoi_volume_A3": 14.9, "largest_move_of_the_host_A": 0.43, "guest_Bader_charge_e": 0.22, "segregation_energy_eV": -0.67}}, {"form": "in place of Cu, 1.6 Å from the plane (the roomiest site)", "such_places_per_nm2": 6.39, "r²SCAN": {"site_without_the_guest": {"neighbours": "13 Cu at a mean 2.60 Å", "Voronoi_volume_A3": 12.1}, "guest_to_neighbours_A": {"Cu": [2.64, 2.64, 2.65, 2.65, 2.65, 2.65, 2.76, 2.76, 2.81, 2.86, 2.86, 3.01, 3.01]}, "guest_Voronoi_volume_A3": 14.4, "largest_move_of_the_host_A": 0.37, "guest_Bader_charge_e": 0.14, "segregation_energy_eV": -0.58}}, {"form": "in place of Cu, on the plane", "such_places_per_nm2": 6.39, "r²SCAN": {"site_without_the_guest": {"neighbours": "11 Cu at a mean 2.51 Å", "Voronoi_volume_A3": 11.7}, "guest_off_that_site_A": 0.33, "guest_to_neighbours_A": {"Cu": [2.64, 2.64, 2.66, 2.66, 2.66, 2.67, 2.71, 2.71, 2.71, 2.71, 2.94]}, "guest_Voronoi_volume_A3": 14.7, "largest_move_of_the_host_A": 0.65, "guest_Bader_charge_e": 0.17, "segregation_energy_eV": -0.55}}, {"form": "in place of Cu, 3.2 Å from the plane", "such_places_per_nm2": 6.39, "r²SCAN": {"site_without_the_guest": {"neighbours": "13 Cu at a mean 2.61 Å", "Voronoi_volume_A3": 12.0}, "guest_to_neighbours_A": {"Cu": [2.59, 2.62, 2.63, 2.65, 2.65, 2.7, 2.7, 2.88, 2.88, 2.89, 2.89, 2.92, 2.92]}, "guest_Voronoi_volume_A3": 14.4, "largest_move_of_the_host_A": 0.31, "guest_Bader_charge_e": 0.19, "segregation_energy_eV": -0.48}}, {"form": "in place of Cu, 2.0 Å from the plane", "such_places_per_nm2": 6.39, "r²SCAN": {"site_without_the_guest": {"neighbours": "12 Cu at a mean 2.52 Å", "Voronoi_volume_A3": 11.3}, "guest_to_neighbours_A": {"Cu": [2.61, 2.65, 2.65, 2.65, 2.65, 2.71, 2.72, 2.72, 2.78, 2.78, 2.8, 2.81]}, "guest_Voronoi_volume_A3": 14.2, "largest_move_of_the_host_A": 0.47, "guest_Bader_charge_e": 0.16, "segregation_energy_eV": -0.11}}, {"form": "in place of Cu, 0.9 Å from the plane (the tightest site)", "such_places_per_nm2": 6.39, "r²SCAN": {"site_without_the_guest": {"neighbours": "12 Cu at a mean 2.51 Å", "Voronoi_volume_A3": 11.0}, "guest_off_that_site_A": 0.31, "guest_to_neighbours_A": {"Cu": [2.6, 2.6, 2.61, 2.62, 2.63, 2.63, 2.64, 2.64, 2.7, 2.7, 2.7, 2.87]}, "guest_Voronoi_volume_A3": 13.4, "largest_move_of_the_host_A": 0.48, "guest_Bader_charge_e": 0.13, "segregation_energy_eV": 0.25}}], "lowest_form": {"segregation_energy_eV": {"r²SCAN": -0.67, "PBEsol": -0.66, "RPBE": -0.59}, "agreement": "The methods agree on the sign. In r²SCAN, PBEsol and RPBE the boundary binds the guest. They span 0.08 eV, or 12% of the largest."}, "cohesion": {"method": "The cell is parted at the weakest cut that was found for the clean boundary (others may be as weak) by 13 Å of vacuum, with a dipole correction, and relaxed. The change in the work of separation is the guest's energy on the faces less that in its lowest form at the boundary (Rice and Wang's measure), so a positive one strengthens it and a negative one embrittles it. This is ideal brittle parting, with no plasticity, and it matters only as far as the guest gathers there. r²SCAN relaxed 4 of the potential's forms on the faces.", "lab_check": "This sort passed its lab check, of the sign of a guest's effect on cohesion in metals. Most of those measurements are loose, and the size of the change is unchecked.", "with_the_guest_in_its_lowest_form_on_or_just_under_either_face": {"form": "in place of Cu, 0.7 Å beyond the outermost plane of a face", "r²SCAN": {"site_without_the_guest": {"neighbours": "7 Cu at a mean 2.48 Å"}, "guest_off_that_site_A": 0.7, "guest_to_neighbours_A": {"Cu": [2.68, 2.68, 2.78, 2.8, 2.8, 3.0, 3.0]}, "largest_move_of_the_host_A": 0.11, "guest_Bader_charge_e": 0.06, "change_in_work_function_eV": -0.11, "segregation_energy_eV": -3.14}, "change_in_work_of_separation_eV_per_guest": {"r²SCAN": -2.47, "PBEsol": -2.3, "RPBE": -1.92}, "at_this_coverage": {"r²SCAN": {"J_m2": -0.63, "percent_of_the_clean_work": -21.5}}, "agreement": "The methods agree on the sign. In r²SCAN, PBEsol and RPBE it lowers the work of separation of the boundary. They span 0.55 eV, or 22% of the largest."}, "with_the_guest_left_where_that_cut_finds_it": {"form": "0.6 Å beyond the outermost plane of a face, with one Cu site left empty 1.9 Å away", "r²SCAN": {"site_without_the_guest": {"neighbours": "10 Cu at a mean 2.53 Å", "Voronoi_volume_A3": 14.7}, "guest_off_that_site_A": 1.92, "guest_to_neighbours_A": {"Cu": [2.53, 2.65, 2.65, 3.08, 3.09]}, "largest_move_of_the_host_A": 0.24, "guest_Bader_charge_e": 0.1, "change_in_work_function_eV": -0.13, "segregation_energy_eV": -2.16}, "change_in_work_of_separation_eV_per_guest": {"r²SCAN": -1.49, "PBEsol": -1.28, "RPBE": -1.06}, "at_this_coverage": {"r²SCAN": {"J_m2": -0.38, "percent_of_the_clean_work": -13.0}}, "agreement": "The methods agree on the sign. In r²SCAN, PBEsol and RPBE it lowers the work of this parting, which isn't the easiest. They span 0.43 eV, or 29% of the largest."}}, "structure": {"about": "The lowest form at the boundary, relaxed in r²SCAN, in Å, from the guest outwards. The boundary is normal to z.", "cell": [[5.057, 6.193, 0.0], [-5.057, 6.193, 0.0], [0.0, 0.0, 42.538]], "atoms": "Bi 0.00 0.00 0.00; Cu 0.00 2.30 -1.22; Cu 1.30 -2.32 -0.05; Cu 2.63 -0.13 0.40; Cu -2.63 -0.13 0.39; Cu -1.31 -2.32 -0.06; Cu -1.32 1.96 1.30; Cu 1.32 1.96 1.30; Cu -0.01 -1.71 -2.09; Cu -1.28 -0.16 2.70; Cu 1.28 -0.16 2.70; Cu 1.25 0.55 -2.66; Cu -1.26 0.55 -2.66; Cu 0.00 -2.27 2.08; Cu 2.52 2.00 -1.00; Cu -2.52 2.00 -1.00; Cu 2.53 -1.53 -2.00; Cu -2.54 -1.53 -2.00; Cu 2.52 -2.21 2.07; Cu 0.00 1.89 3.45; Cu -2.52 -2.21 2.07; Cu 1.26 3.99 -0.04; Cu -1.26 3.99 -0.04; Cu 0.00 -4.19 -1.01; Cu 0.00 2.63 -3.53; Cu 0.00 3.98 2.06; Cu 3.78 0.54 -2.60; Cu 1.27 -1.53 -4.17; Cu -1.27 -1.53 -4.17; Cu -3.79 0.54 -2.60; Cu 3.80 -0.17 2.67; Cu -3.81 -0.17 2.67; Cu 1.24 -4.33 1.26; Cu -1.25 -4.33 1.27; Cu -2.54 1.88 3.47; Cu 2.54 1.88 3.47; Cu 0.00 -0.19 4.88; Cu 0.00 0.54 -4.87; Cu -1.26 -2.24 4.21; Cu 1.26 -2.24 4.21; Cu 2.52 2.61 -3.40; Cu -2.53 2.61 -3.40; Cu 0.00 -3.65 -3.45; Cu 0.00 4.69 -2.02; Cu 2.53 0.56 -4.84; Cu -2.53 0.56 -4.84; Cu -2.54 -0.19 4.89; Cu 2.54 -0.19 4.89; Cu 0.00 -4.32 3.47; Cu 3.78 -1.51 -4.16; Cu -3.79 -1.50 -4.16; Cu -1.26 3.94 4.20; Cu 1.26 3.95 4.20; Cu -1.26 1.86 5.63; Cu 1.27 1.86 5.63; Cu 0.00 6.09 0.30; Cu 1.28 2.62 -5.63; Cu -1.28 2.62 -5.63; Cu 0.00 -1.52 -6.34; Cu 0.00 -2.28 6.37; Cu -1.26 -3.58 -5.61; Cu 1.26 -3.58 -5.61; Cu 2.53 -1.51 -6.33; Cu -2.53 -1.51 -6.33; Cu 1.27 0.55 -7.04; Cu -1.27 0.55 -7.04; Cu -1.26 -0.22 7.07; Cu 1.27 -0.22 7.07; Cu -2.53 -2.28 6.36; Cu 2.53 -2.28 6.36; Cu -1.26 -4.33 5.64; Cu 1.26 -4.34 5.64; Cu 0.00 -5.66 -4.84; Cu 0.00 3.91 6.36; Cu 0.00 6.00 4.88; Cu 0.00 4.68 -6.32; Cu -3.79 0.55 -7.03; Cu 3.79 0.55 -7.03; Cu 0.00 1.83 7.81; Cu -3.79 -0.22 7.07; Cu 3.80 -0.22 7.07; Cu 0.00 2.61 -7.79; Cu -2.53 1.83 7.81; Cu 2.53 1.83 7.81; Cu 0.00 -3.58 -7.79; Cu -2.53 2.62 -7.79; Cu 2.53 2.62 -7.79; Cu -1.26 -1.51 -8.51; Cu 1.27 -1.51 -8.51; Cu -1.26 -2.31 8.54; Cu 1.27 -2.31 8.54; Cu 0.00 -4.37 7.81; Cu 0.00 0.55 -9.23; Cu 0.00 -0.26 9.25; Cu -3.79 -1.51 -8.50; Cu 3.80 -1.51 -8.50; Cu -1.26 3.88 8.53; Cu 1.27 3.88 8.53; Cu -2.53 0.55 -9.23; Cu 2.53 0.55 -9.23; Cu -2.52 -0.26 9.25; Cu 2.53 -0.26 9.25; Cu -1.26 1.80 9.99; Cu 1.27 1.80 9.99; Cu -1.26 2.62 -9.97; Cu 1.27 2.62 -9.97; Cu -1.26 -3.58 -9.97; Cu 1.27 -3.57 -9.97; Cu 0.00 -1.51 -10.68; Cu 0.00 -5.64 -9.22; Cu 0.01 -2.34 10.71; Cu -1.26 -4.39 9.99; Cu 1.27 -4.40 9.99; Cu 0.00 5.94 9.25; Cu -2.53 -1.51 -10.68; Cu 2.53 -1.51 -10.68; Cu -2.52 -2.34 10.71; Cu 2.53 -2.34 10.71; Cu 0.01 3.85 10.71; Cu -1.26 0.56 -11.41; Cu 1.27 0.56 -11.41; Cu -1.26 -0.28 11.42; Cu 1.27 -0.28 11.42; Cu 0.00 4.68 -10.68; Cu -3.79 0.56 -11.41; Cu 3.80 0.56 -11.41; Cu -3.79 -0.29 11.42; Cu 3.80 -0.29 11.42; Cu 0.01 1.77 12.17; Cu 0.01 2.62 -12.16; Cu -2.52 1.77 12.17; Cu 2.53 1.77 12.17; Cu 0.01 -3.57 -12.16; Cu -2.52 2.62 -12.16; Cu 2.53 2.62 -12.16; Cu 0.01 -4.43 12.17; Cu -1.26 -1.51 -12.85; Cu 1.27 -1.51 -12.85; Cu -1.26 -2.37 12.88; Cu 1.27 -2.37 12.88; Cu -3.79 -1.51 -12.85; Cu 3.80 -1.51 -12.85; Cu -1.26 3.82 12.88; Cu 1.27 3.82 12.88; Cu 0.01 -0.31 13.59; Cu 0.01 0.56 -13.58; Cu -2.52 -0.31 13.59; Cu -2.52 0.56 -13.58; Cu 2.54 -0.31 13.59; Cu 2.54 0.56 -13.58; Cu -1.26 1.74 14.36; Cu 1.27 1.74 14.36; Cu -1.26 2.62 -14.36; Cu 1.27 2.62 -14.36; Cu 0.01 -5.63 -13.58; Cu 0.01 5.88 13.59; Cu -1.26 -3.58 -14.36; Cu 1.27 -3.58 -14.36; Cu 0.01 -1.51 -15.00; Cu -1.26 -4.45 14.36; Cu 1.27 -4.45 14.36; Cu 0.01 -2.40 15.04; Cu -2.52 -1.51 -15.00; Cu 2.54 -1.51 -15.00; Cu -2.52 -2.40 15.04; Cu 2.54 -2.40 15.04; Cu 0.01 3.79 15.04; Cu 0.01 4.68 -15.00; Cu -1.26 -0.34 15.75; Cu 1.27 -0.34 15.75; Cu -1.25 0.56 -15.76; Cu 1.27 0.56 -15.76; Cu -3.78 -0.34 15.75; Cu 3.80 -0.34 15.75; Cu -3.78 0.56 -15.76; Cu 3.80 0.56 -15.76; Cu 0.01 1.71 16.58; Cu 0.01 2.60 -16.59; Cu -2.52 1.71 16.58; Cu 2.54 1.71 16.58; Cu 0.01 -3.59 -16.59; Cu -2.52 2.60 -16.59; Cu 2.54 2.60 -16.59; Cu 0.01 -4.49 16.58; Cu -1.25 -1.53 -17.12; Cu 1.28 -1.53 -17.12; Cu -1.25 -2.44 17.19; Cu 1.27 -2.44 17.19; Cu -3.78 -1.53 -17.12; Cu 3.80 -1.53 -17.12; Cu -1.25 3.75 17.19; Cu 1.27 3.75 17.19; Cu 0.01 -0.37 17.90; Cu 0.01 0.53 -17.93; Cu -2.52 -0.37 17.90; Cu 2.54 -0.37 17.90; Cu -2.52 0.53 -17.93; Cu 2.54 0.53 -17.93; Cu 0.01 -5.67 -17.93; Cu 0.01 5.82 17.90; Cu -1.25 1.64 18.86; Cu 1.27 1.64 18.86; Cu -1.25 2.49 -18.90; Cu 1.28 2.49 -18.90; Cu 0.01 -1.61 -19.18; Cu -1.25 -3.70 -18.90; Cu 1.28 -3.70 -18.90; Cu -2.52 -1.61 -19.18; Cu 2.54 -1.61 -19.18; Cu -1.25 -4.55 18.86; Cu 1.27 -4.55 18.86; Cu 0.01 -2.42 19.30; Cu -2.52 -2.42 19.30; Cu 2.54 -2.42 19.30; Cu 0.01 3.77 19.30; Cu 0.01 4.58 -19.18; Cu -1.25 0.33 -20.11; Cu 1.28 0.33 -20.11; Cu 0.01 -0.06 20.28; Cu -2.52 -0.06 20.28; Cu 2.54 -0.06 20.28; Cu -3.78 0.33 -20.11; Cu 3.80 0.33 -20.11; Cu 0.01 6.13 20.28; Cu -1.25 -1.93 -21.20; Cu 1.27 -1.93 -21.20; Cu 0.01 2.16 -21.25; Cu -2.52 2.16 -21.25; Cu 2.54 2.16 -21.25; Cu 0.01 -4.03 -21.25; Cu -1.25 4.26 -21.20; Cu 1.27 4.26 -21.20"}, "run_times": ["relaxations with the learned potential PET-MAD, which propose the guest's sites, 3 runs (108 to 232 atoms): 131 to 532 s each on 16 vCPUs (AMD EPYC, Intel Xeon).", "r²SCAN relaxation, 4 runs (108 to 109 atoms): 86 to 332 s each on 8 vCPUs (AMD EPYC).", "r²SCAN single point, with a search for lower electronic states, in the DFT code, 2 runs (108 atoms): 354 to 361 s each on 16 vCPUs (AMD EPYC).", "PBEsol stresses of the perfect crystal, for its lattice, in the DFT code (1 atoms): 4 s on 16 vCPUs (AMD EPYC).", "PBEsol single point, with a search for lower electronic states, in the DFT code, 2 runs (108 atoms): 314 to 319 s each on 8 vCPUs (AMD EPYC).", "RPBE stresses of the perfect crystal, for its lattice, in the DFT code (1 atoms): 5 s on 16 vCPUs (AMD EPYC).", "RPBE single point, with a search for lower electronic states, in the DFT code, 2 runs (108 atoms): 337 to 466 s each on 8 vCPUs (AMD EPYC).", "r²SCAN relaxation (232 atoms): 412 s on 16 vCPUs (AMD EPYC).", "r²SCAN relaxation, 11 runs (232 atoms): 16 to 34 s each on one H200.", "r²SCAN relaxation, 2 runs (232 atoms): 16 to 18 s each on one H100.", "r²SCAN single point, with a search for lower electronic states, in the DFT code, 8 runs (232 atoms): 93 to 165 s each on one H200.", "PBEsol single point, with a search for lower electronic states, in the DFT code, 2 runs (232 atoms): 39 to 41 s each on one H200.", "RPBE single point, with a search for lower electronic states, in the DFT code, 3 runs (232 atoms): 42 to 58 s each on one H200.", "r²SCAN relaxation, 5 runs (232 to 233 atoms): 290 to 1,055 s each on 32 vCPUs (AMD EPYC, Intel Xeon).", "r²SCAN single point, with a search for lower electronic states, in the DFT code, 3 runs (232 to 233 atoms): 163 s each on one H100.", "PBEsol single point, with a search for lower electronic states, in the DFT code, 3 runs (232 atoms): 53 to 60 s each on one H100.", "RPBE single point, with a search for lower electronic states, in the DFT code, 2 runs (232 atoms): 59 to 66 s each on one H100."]}